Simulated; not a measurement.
{"series": "Adsorption of H2S on hexagonal La₂O₃(0001), beyond DFT", "what_changes": "how the surface is ended", "about": "These values are gathered from the members' own records, and the series may have further members that aren't given here. A pair of members is compared in the methods that have both. The methods disagree on it if two put it in opposite orders, each by more than any stated margin, and it's otherwise too close to tell if one is within that margin. Signs are counted likewise. A percentage is null where the mean size is within the margin. Agreement between methods doesn't show that they're right.", "quantities": [{"quantity": "adsorption energy, in eV", "methods_and_checks": ["Plane-wave PAW DFT, with one adsorbate in a periodic slab's cell. A learned potential proposed the poses, r²SCAN+rVV10 relaxed the best, and the other functionals took its lowest structure, which they relaxed again on metals and left as it was elsewhere, so another form may be lower in them. Each value is for the lowest structure found in which the adsorbate stays whole, counted from the clean slab and the free adsorbate, and is negative for binding. A member that reacted in every start, or in effect in its lowest structure, is missing. Reactions weren't searched for and no barrier was calculated, so a member with no remark on a lower product may be only metastable too. Members can also differ in their cell, as each one's coverage shows, and unlike surfaces in their slab's thickness and in how fully they're ended. The methods beyond DFT are single points on r²SCAN+rVV10's structures. The RPA takes the whole slab and PBEsol's orbitals, and rSE adds renormalised single excitations. A CCSD(T)-corrected value is RPA+rSE's on the slab, or failing that r²SCAN+rVV10's, plus CCSD(T)'s difference from it on a capped cluster."], "members": [{"member": "bare hexagonal La₂O₃(0001)", "note": "0.8 per nm²; S bonded to the surface's La at 3.30 Å, hydrogen-bonded; the search also met a lower product of a reaction, at -1.29 eV in r²SCAN+rVV10; in r²SCAN+rVV10 its class is unchecked against measurements; in RPA+rSE its class is unchecked against measurements", "RPA+rSE": -0.39, "RPA": -0.3, "r²SCAN+rVV10": -0.45, "rev-vdW-DF2": -0.37, "RPBE-D3": -0.36, "HSE06-D3": -0.54, "ωB97M-V": -0.38}, {"member": "hydroxylated hexagonal La₂O₃(0001), with 10.0 OH per nm²", "note": "0.8 per nm²; S partly bonded to the surface's La at 3.58 Å, hydrogen-bonded; counted from a metastable form of the clean slab; the search also met a lower product of a reaction, at -1.32 eV in r²SCAN+rVV10; in r²SCAN+rVV10 its class is unchecked against measurements; in RPA+rSE its class is unchecked against measurements", "RPA+rSE": -0.49, "RPA": -0.31, "r²SCAN+rVV10": -0.54, "rev-vdW-DF2": -0.46, "RPBE-D3": -0.43, "HSE06-D3": -0.61, "ωB97M-V": -0.43}], "agreement": {"margin": 0.05, "all methods": {"on_each_member's_sign": {"agree": 2, "disagree": 0}, "on_each_pair's_order": {"agree": 0, "disagree": 0, "too_close_to_tell": 1}}, "RPA against RPA+rSE": {"on_each_member's_sign": {"agree": 2, "disagree": 0}, "on_each_pair's_order": {"agree": 0, "disagree": 0, "too_close_to_tell": 1}, "mean_difference": 0.135, "mean_absolute_difference_as_percent_of_the_mean_size": 30.7, "mean_absolute_difference_in_changes_between_members_as_percent_of_their_mean_size": 90.0}, "r²SCAN+rVV10 against RPA+rSE": {"on_each_member's_sign": {"agree": 2, "disagree": 0}, "on_each_pair's_order": {"agree": 1, "disagree": 0}, "mean_difference": -0.055, "mean_absolute_difference_as_percent_of_the_mean_size": 12.5, "mean_absolute_difference_in_changes_between_members_as_percent_of_their_mean_size": 10.0}, "rev-vdW-DF2 against RPA+rSE": {"on_each_member's_sign": {"agree": 2, "disagree": 0}, "on_each_pair's_order": {"agree": 1, "disagree": 0}, "mean_difference": 0.025, "mean_absolute_difference_as_percent_of_the_mean_size": 5.7, "mean_absolute_difference_in_changes_between_members_as_percent_of_their_mean_size": 10.0}, "RPBE-D3 against RPA+rSE": {"on_each_member's_sign": {"agree": 2, "disagree": 0}, "on_each_pair's_order": {"agree": 1, "disagree": 0}, "mean_difference": 0.045, "mean_absolute_difference_as_percent_of_the_mean_size": 10.2, "mean_absolute_difference_in_changes_between_members_as_percent_of_their_mean_size": 30.0}, "HSE06-D3 against RPA+rSE": {"on_each_member's_sign": {"agree": 2, "disagree": 0}, "on_each_pair's_order": {"agree": 1, "disagree": 0}, "mean_difference": -0.135, "mean_absolute_difference_as_percent_of_the_mean_size": 30.7, "mean_absolute_difference_in_changes_between_members_as_percent_of_their_mean_size": 30.0}, "ωB97M-V against RPA+rSE": {"on_each_member's_sign": {"agree": 2, "disagree": 0}, "on_each_pair's_order": {"agree": 0, "disagree": 0, "too_close_to_tell": 1}, "mean_difference": 0.035, "mean_absolute_difference_as_percent_of_the_mean_size": 8.0, "mean_absolute_difference_in_changes_between_members_as_percent_of_their_mean_size": 50.0}}}]}